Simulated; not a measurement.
{"formula": "YMg2Si2", "space_group": "P4/mmm", "property": "plasma frequency and Fermi velocity", "method": {"name": "r²SCAN", "program": "The DFT code and BoltzTraP2 26.3.1", "known_error": "In our tests on 28 metals, its plasma frequencies missed the measured ones by 13% in the median and were mostly too high, most of all in the magnets Fe and FeSn, at 1.7 and 2.6 times the measured."}, "notes": ["BoltzTraP2 interpolated the bands from 468 irreducible k-points. The sums over the Fermi surface are at 300 K, without spin–orbit coupling. The plasma frequency is Drude's, unscreened. All electrons are taken to have one mean free path λ, which isn't calculated. Correlations that make electrons heavier are left out."], "structure": {"cell": {"a": 4.173, "c": 5.784}, "sites": [["Y", "1a", 0, 0, 0], ["Mg", "2e", 0, 0.5, 0.5], ["Si", "2h", 0.5, 0.5, 0.1972]], "relaxed_in": "r²SCAN", "starting_structure": "a guess, made by putting other elements into another crystal's structure, and relaxing or resizing it with learned potentials"}, "values": {"plasma_frequency_eV": 4.15, "rms_fermi_velocity_1e5_m_per_s": 6.5, "resistivity_times_mean_free_path_1e-16_ohm_m2": 19.9, "lowest_plasma_frequency_eV": 3.11, "highest_plasma_frequency_eV": 4.58, "resistivity_times_mean_free_path_along_best_axis_1e-16_ohm_m2": 16.8, "resistivity_times_mean_free_path_along_worst_axis_1e-16_ohm_m2": 31.2}, "ground_state": {"method": "r²SCAN", "program": "dft", "energy_above_hull_meV_per_atom": 64, "magnetic_order": "none"}, "notes_on_the_results": {"notes": ["The plasma frequency is 4.58 eV in the ab plane and 3.11 along c, with a root mean square of 4.15. On their own k-mesh, these sums have 0.31 states per eV and atom at the Fermi level.", "The resistivity times λ is 16.8 × 10⁻¹⁶ Ω m² in the ab plane and 31.2 along c, with a harmonic mean of 19.9."]}, "run_times": {"this_property": ["r²SCAN single point with band energies, 4 runs (5 atoms, 490 k-points): from 5 s (bands at 84 k-points) to 14 s (bands at 320 k-points) on 4 vCPUs, summing to 37 s.", "r²SCAN single point with band energies (5 atoms, 490 k-points, bands at 468 k-points): 5 s on 16 vCPUs (AMD EPYC).", "BoltzTraP2, band interpolation and Boltzmann transport, 3 runs (5 atoms, 4 bands): from 8 s (189 irreducible k-points) to 10 s (84 irreducible k-points) on 4 vCPUs (AMD EPYC), summing to 27 s.", "Together these used 5.6 vCPU-minutes."]}}